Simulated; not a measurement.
{"material": "I-42d AgInS₂(110) on Pnma PrScO₃(100)", "family": "junctions of semiconductors and insulators", "design": {"substrate": "PrScO3", "film": "AgInS2", "fit": 1}, "method": "One abrupt interface between two stoichiometric slabs in vacuum, at 0 K, with the film strained to the substrate. Indices are on the axes of each space group's standard setting. Each crystal was relaxed beforehand in r²SCAN+rVV10 in VASP. The learned potential PET-MAD ranked its faces and endings, and with D3 chose the arrangement, and but for magnetic metals and some other magnets set the film's thinning and inner displacements and each slab's far face, which DFT holds as they are. r²SCAN+rVV10 in our DFT code (PAW, 480 eV, dipole correction) relaxed up to 6 Å on each side of the interface, and the same atoms of each slab alone, for up to three pairs of endings. The values are those of the pair with the highest work of separation less the cost of its two cuts, which is the potential's less what the bare slabs gain in DFT. Band edges are those of the unstrained bulk crystals in HSE06, plus any spin–orbit shift from r²SCAN in VASP, lined up by the atoms' potentials in each slab's middle, and followed to the interface along any field there.", "check_against_measurements": {"summary": "The valence offsets were compared with published measurements on 103 pairs, whatever face was measured, and the conduction offsets on 40, many of them derived from measured gaps. They were 0.91 and 0.93 eV off (root mean square). Half of the valence offsets were within 0.38 eV, but 19 missed by over 1 eV, and the worst by 3.9 eV. Sorted afterwards, those with a face that is said to be made neutral by a partly filled plane, or with a warning of a field, did no better than predicting no change, and those with a gap of over 6 eV were about 1.2 eV off. The work and the dipole are unchecked. About a fifth of the library was added after this comparison: most of its magnets, ordered alloys and semimetals, every crystal of over 24 atoms, and those with Pr, Nd or a noble gas.", "properties": {"valence offset": {"bar": "missed, with a mean error in a change of 0.92 eV, against a bar of 0.35 and 1.76 for predicting no change", "least_change_taken_as_resolved": "0.95 eV"}, "conduction offset": {"bar": "missed, with a mean error in a change of 0.70 eV, against a bar of 0.35 and 1.42 for predicting no change", "least_change_taken_as_resolved": "0.95 eV"}}}, "known_limit": "Our DFT code often warns that a k-mesh, which is shifted off Γ, lacks the crystal's symmetry. For 107 bulk crystals with that warning, the HSE06 gaps were within 0.1 eV of VASP's. Its effect on the slabs is untested.", "warnings": ["The 4f electrons of Pr are held in the core, as for a trivalent atom, by pslibrary's PAW files with an added f projector that was set by agreement with VASP.", "In real PrScO₃, 4f levels can lie inside this gap, which may then be narrower by over 1 eV, with a higher valence edge, and neither code has them.", "Nothing tests how far the two crystals would react in time, or whether this interface could be grown. Other faces, endings or oxygen contents can give very different values."], "substrate": {"formula": "PrScO3", "space_group": "Pnma", "lattice_lengths_A": [5.805, 8.038, 5.608], "face": "(100)", "cells_in_the_ending": 1, "outer_planes_before_relaxing": "O₂, PrO at 0.9 Å, Sc₂O at 1.2 Å, Pr at 1.5 Å", "on_the_relaxed_bare_face": "each element's outermost atom lies at a depth of 0.0 Å for O, 0.7 Å for Pr and 0.9 Å for Sc", "hse06_gap_eV": 6.07, "r2scan_rvv10_gap_without_spin_orbit_coupling_eV": 4.87, "spin_orbit_coupling_included": true, "bare_ionisation_energy_eV": 7.08, "bare_electron_affinity_eV": 1.01}, "film": {"formula": "AgInS2", "space_group": "I-42d", "lattice_lengths_A": [5.877, 5.877, 11.228], "face": "(110)", "cells_in_the_ending": 1, "outer_planes_before_relaxing": "AgInS₂, AgInS₂ at 2.1 Å", "on_the_relaxed_bare_face": "each element's outermost atom lies at a depth of 0.0 Å for S, 1.0 Å for In and 1.1 Å for Ag", "note": "The lattice lengths are the unstrained crystal's, and the bare levels the strained film's.", "hse06_gap_eV": 1.45, "r2scan_rvv10_gap_without_spin_orbit_coupling_eV": 0.78, "spin_orbit_coupling_included": true, "bare_ionisation_energy_eV": 6.36, "bare_electron_affinity_eV": 4.9}, "fit": "2 cells of AgInS₂(110) on 2 of PrScO₃(100), with [1-10] along [010], in 90.2 Å² and 228 atoms; the film is strained by −0.1% and −3.3% in the plane and +1.7% along its normal", "values": {"valence_offset_eV": 1.62, "conduction_offset_eV": -3.0, "work_of_separation_J_per_m2": 1.13, "shortest_distance_across_A": 2.13, "interface_dipole_eV": 0.9, "alignment": "straddling (type I), with the lower conduction edge in AgInS₂ and the higher valence edge in AgInS₂"}, "standard_errors": {}, "definitions": {"valence_offset_eV": "The film's valence edge less the substrate's.", "conduction_offset_eV": "The film's conduction edge less the substrate's.", "work_of_separation_J_per_m2": "The energy to part the interface into two relaxed slabs, with the film still strained.", "shortest_distance_across_A": "The shortest distance between an atom of the substrate and one of the film.", "interface_dipole_eV": "How far joining raises the film's levels against the substrate's, from where a common vacuum level puts them."}, "search": ["the learned potential PET-MAD, with D3's dispersion, relaxed 32 placings, and has a work of separation of 1.18 J/m² for this one", "PrScO₃ ends, before relaxing and in one cell of its face, in O₂, PrO at 0.9 Å, Sc₂O at 1.2 Å, Pr at 1.5 Å", "AgInS₂ ends, before relaxing and in one cell of its face, in AgInS₂, AgInS₂ at 2.1 Å", "the potential has no spin, and was given La in place of Pr"], "other_endings": [], "bonding": "shortest distance across 2.13 Å (In–O, the film's atom first); contacts within 1.17 times their covalent radii and 0.7 Å of both atoms' shortest: In–O 3.3 per nm² at 2.13–2.21 Å, S–Sc 4.4 per nm² at 2.77–3.04 Å, S–Pr 3.3 per nm² at 2.95–3.17 Å, Ag–Sc 1.1 per nm² at 3.26 Å", "structure": {"cell_A": [[0.0, 8.038, 0.0], [-11.217, 0.0, 0.0], [0.0, 0.0, 56.0]], "symbols": "O O Pr O Sc Sc O Pr O O O O Pr O Sc Sc O Pr O O O O Pr O Sc Sc O Pr O O O O Pr O Sc Sc O Pr O O O O Pr O Sc Sc O Pr O O O O Pr O Sc Sc O Pr O O O O Pr O Sc Sc O Pr O O O O Pr O Sc Sc O Pr O O O O Pr O Sc Sc O Pr O O O O Pr O Sc Sc O Pr O O O O Pr O Sc Sc O Pr O O O O Pr O Sc Sc O Pr O O O O Pr O Sc Sc O Pr O O O O Pr O Sc Sc O Pr O O S Ag In S S Ag In S S Ag In S S Ag In S S Ag In S S Ag In S S Ag In S S Ag In S S Ag In S S Ag In S S Ag In S S Ag In S S Ag In S S Ag In S S Ag In S S Ag In S S Ag In S S Ag In S S Ag In S S Ag In S S Ag In S S Ag In S", "substrate_atoms": 140, "positions_from_the_learned_potential_A": [[-1.95, 3.91, 6.81], [-1.95, 0.11, 6.81], [-2.71, 6.03, 7.5], [-5.12, 2.01, 7.42], [-5.77, 0.1, 7.75], [-5.78, 3.92, 7.75], [-0.38, 6.03, 7.79], [-2.84, 2.01, 7.86], [-3.99, 4.41, 8.87], [-3.99, 7.64, 8.87], [-1.11, 3.62, 9.48], [-1.1, 0.39, 9.48], [-5.51, 6.03, 10.28], [-3.37, 2.01, 10.37], [-2.84, 0.02, 10.58], [-2.84, 4.01, 10.58], [-2.27, 6.03, 10.72], [-0.07, 2.01, 10.91], [-4.49, 4.46, 11.78], [-4.49, 7.6, 11.78], [-1.68, 3.58, 12.34], [-1.68, 0.44, 12.34], [-2.88, 6.03, 13.2], [-5.02, 2.01, 13.3], [-5.61, 0.0, 13.51], [-5.61, 4.02, 13.51], [-0.58, 6.03, 13.72], [-2.73, 2.01, 13.82], [-3.93, 4.46, 14.68], [-3.93, 7.6, 14.68], [-1.12, 3.58, 15.25], [-1.12, 0.44, 15.25], [-5.53, 6.03, 16.1], [-3.39, 2.01, 16.2], [-2.8, 0.0, 16.41], [-2.8, 4.02, 16.41], [-2.22, 6.03, 16.63], [-0.08, 2.01, 16.73], [-4.49, 4.46, 17.58], [-4.49, 7.6, 17.58], [-1.68, 3.58, 18.15], [-1.68, 0.44, 18.15], [-2.88, 6.03, 19.0], [-5.02, 2.01, 19.1], [-5.61, 0.0, 19.32], [-5.61, 4.02, 19.32], [-0.58, 6.03, 19.53], [-2.73, 2.01, 19.63], [-3.93, 4.46, 20.48], [-3.93, 7.6, 20.48], [-1.13, 3.6, 21.04], [-1.14, 0.41, 21.03], [-5.59, 6.04, 21.97], [-3.34, 2.01, 22.0], [-2.8, 0.01, 22.23], [-2.81, 4.01, 22.21], [-2.26, 6.03, 22.42], [-0.03, 1.98, 22.47], [-4.54, 4.35, 23.3], [-4.53, 7.72, 23.3], [-1.78, 3.61, 24.09], [-1.8, 0.42, 24.09], [-2.72, 6.03, 24.82], [-5.08, 2.02, 24.97], [-5.54, 7.99, 25.0], [-5.56, 4.09, 25.04], [-0.4, 6.03, 25.04], [-2.85, 2.03, 25.54], [-3.92, 4.49, 26.17], [-3.91, 7.56, 26.18], [-7.56, 3.91, 6.81], [-7.56, 0.11, 6.81], [-8.32, 6.03, 7.5], [-10.72, 2.01, 7.42], [-0.17, 0.1, 7.75], [-0.17, 3.92, 7.75], [-5.99, 6.03, 7.79], [-8.44, 2.01, 7.86], [-9.6, 4.41, 8.87], [-9.6, 7.64, 8.87], [-6.71, 3.62, 9.48], [-6.71, 0.39, 9.48], [-11.12, 6.03, 10.28], [-8.97, 2.01, 10.37], [-8.45, 0.02, 10.58], [-8.45, 4.01, 10.58], [-7.88, 6.03, 10.72], [-5.68, 2.01, 10.91], [-10.1, 4.46, 11.78], [-10.1, 7.6, 11.78], [-7.29, 3.58, 12.34], [-7.29, 0.44, 12.34], [-8.49, 6.03, 13.2], [-10.63, 2.01, 13.3], [0.0, 0.0, 13.51], [0.0, 4.02, 13.51], [-6.19, 6.03, 13.72], [-8.33, 2.01, 13.82], [-9.53, 4.46, 14.68], [-9.53, 7.6, 14.68], [-6.73, 3.58, 15.25], [-6.73, 0.44, 15.25], [-11.14, 6.03, 16.1], [-9.0, 2.01, 16.2], [-8.41, 0.0, 16.41], [-8.41, 4.02, 16.41], [-7.83, 6.03, 16.63], [-5.69, 2.01, 16.73], [-10.1, 4.46, 17.58], [-10.1, 7.6, 17.58], [-7.29, 3.58, 18.15], [-7.29, 0.44, 18.15], [-8.49, 6.03, 19.0], [-10.63, 2.01, 19.1], [0.0, 0.0, 19.32], [0.0, 4.02, 19.32], [-6.19, 6.03, 19.53], [-8.33, 2.01, 19.63], [-9.53, 4.46, 20.48], [-9.53, 7.6, 20.48], [-6.73, 3.62, 21.05], [-6.74, 0.41, 21.04], [-11.14, 6.04, 21.94], [-8.93, 2.02, 21.99], [-8.42, 8.03, 22.24], [-8.4, 4.02, 22.25], [-7.93, 6.03, 22.52], [-5.68, 2.01, 22.49], [-10.12, 4.37, 23.36], [-10.22, 7.77, 23.22], [-7.34, 3.56, 24.03], [-7.26, 0.49, 23.93], [-8.44, 5.93, 25.07], [-10.72, 1.99, 24.79], [-11.12, 8.01, 25.06], [-11.17, 4.04, 25.01], [-6.13, 6.06, 24.94], [-8.41, 1.89, 25.46], [-9.63, 3.87, 26.36], [-9.33, 7.79, 25.93], [-0.99, 0.16, 49.19], [-11.1, 2.02, 48.07], [-5.65, 2.28, 48.18], [-1.1, 4.17, 48.67], [-3.79, 2.05, 46.6], [-2.0, 0.15, 46.89], [-2.42, 4.08, 46.6], [-9.26, 2.2, 46.44], [-1.0, 4.14, 44.55], [-5.13, 2.18, 44.43], [-10.75, 2.18, 44.47], [-1.01, 0.21, 44.49], [-9.39, 2.19, 42.42], [-2.27, 4.18, 42.39], [-2.32, 0.15, 42.37], [-3.77, 2.14, 42.32], [-0.96, 0.13, 40.32], [-10.69, 2.17, 40.25], [-5.13, 2.16, 40.26], [-0.98, 4.2, 40.22], [-3.78, 2.19, 38.19], [-2.27, 0.16, 38.16], [-2.32, 4.17, 38.15], [-9.38, 2.14, 38.09], [-0.96, 4.15, 36.09], [-5.08, 2.17, 36.02], [-10.73, 2.16, 36.04], [-0.98, 0.18, 35.99], [-9.39, 2.19, 33.97], [-2.27, 4.18, 33.94], [-2.32, 0.15, 33.92], [-3.77, 2.14, 33.87], [-1.04, 0.12, 31.81], [-10.79, 2.13, 31.88], [-5.15, 2.13, 31.83], [-0.99, 4.22, 31.74], [-3.79, 2.22, 29.75], [-2.17, 0.18, 29.49], [-2.52, 4.31, 29.82], [-9.26, 2.3, 29.86], [-1.27, 4.44, 27.67], [-0.05, 6.64, 28.1], [-10.64, 2.86, 27.96], [-0.88, 0.84, 27.46], [-6.6, 4.18, 49.19], [-5.49, 6.04, 48.07], [-0.04, 6.3, 48.18], [-6.71, 0.16, 48.67], [-9.4, 6.07, 46.6], [-7.61, 4.17, 46.89], [-8.02, 0.06, 46.6], [-3.65, 6.22, 46.44], [-6.61, 0.12, 44.55], [-10.74, 6.2, 44.43], [-5.14, 6.2, 44.47], [-6.62, 4.23, 44.49], [-3.78, 6.21, 42.42], [-7.88, 0.16, 42.39], [-7.93, 4.17, 42.37], [-9.38, 6.16, 42.32], [-6.57, 4.15, 40.32], [-5.08, 6.19, 40.25], [-10.73, 6.18, 40.26], [-6.59, 0.18, 40.22], [-9.39, 6.21, 38.19], [-7.88, 4.18, 38.16], [-7.93, 0.15, 38.15], [-3.77, 6.16, 38.09], [-6.57, 0.13, 36.09], [-10.69, 6.19, 36.02], [-5.13, 6.18, 36.04], [-6.59, 4.2, 35.99], [-3.78, 6.21, 33.97], [-7.88, 0.16, 33.94], [-7.93, 4.17, 33.92], [-9.38, 6.16, 33.87], [-6.47, 4.21, 31.94], [-5.12, 6.36, 31.86], [-10.75, 6.21, 31.83], [-6.71, 0.24, 31.69], [-9.42, 6.2, 29.73], [-7.63, 4.29, 29.76], [-8.02, 0.17, 29.58], [-3.86, 6.34, 29.66], [-6.62, 0.2, 27.58], [-5.71, 2.45, 28.18], [-4.87, 6.07, 27.43], [-6.84, 4.5, 27.42]], "relaxed_positions_A": [[-1.95, 3.91, 6.81], [-1.95, 0.11, 6.81], [-2.71, 6.03, 7.5], [-5.12, 2.01, 7.42], [-5.77, 0.1, 7.75], [-5.78, 3.92, 7.75], [-0.38, 6.03, 7.79], [-2.84, 2.01, 7.86], [-3.99, 4.41, 8.87], [-3.99, 7.64, 8.87], [-1.11, 3.62, 9.48], [-1.1, 0.39, 9.48], [-5.51, 6.03, 10.28], [-3.37, 2.01, 10.37], [-2.84, 0.02, 10.58], [-2.84, 4.01, 10.58], [-2.27, 6.03, 10.72], [-0.07, 2.01, 10.91], [-4.49, 4.46, 11.78], [-4.49, 7.6, 11.78], [-1.68, 3.58, 12.34], [-1.68, 0.44, 12.34], [-2.88, 6.03, 13.2], [-5.02, 2.01, 13.3], [-5.61, 0.0, 13.51], [-5.61, 4.02, 13.51], [-0.58, 6.03, 13.72], [-2.73, 2.01, 13.82], [-3.93, 4.46, 14.68], [-3.93, 7.6, 14.68], [-1.12, 3.58, 15.25], [-1.12, 0.44, 15.25], [-5.53, 6.03, 16.1], [-3.39, 2.01, 16.2], [-2.8, 0.0, 16.41], [-2.8, 4.02, 16.41], [-2.22, 6.03, 16.63], [-0.08, 2.01, 16.73], [-4.49, 4.46, 17.58], [-4.49, 7.6, 17.58], [-1.68, 3.58, 18.15], [-1.68, 0.44, 18.15], [-2.88, 6.03, 19.0], [-5.02, 2.01, 19.1], [-5.61, 0.0, 19.32], [-5.61, 4.02, 19.32], [-0.58, 6.03, 19.53], [-2.73, 2.01, 19.63], [-3.93, 4.46, 20.48], [-3.93, 7.6, 20.48], [-1.13, 3.58, 21.05], [-1.14, 0.43, 21.03], [-5.58, 6.04, 21.92], [-3.37, 2.01, 22.0], [-2.8, 0.02, 22.21], [-2.81, 4.01, 22.2], [-2.23, 6.02, 22.4], [-0.03, 1.97, 22.47], [-4.52, 4.4, 23.3], [-4.51, 7.68, 23.29], [-1.77, 3.59, 24.08], [-1.8, 0.43, 24.07], [-2.73, 6.03, 24.76], [-5.07, 2.03, 24.95], [-5.54, 7.99, 24.97], [-5.55, 4.1, 25.02], [-0.42, 6.02, 25.07], [-2.84, 2.0, 25.52], [-3.92, 4.52, 26.16], [-3.9, 7.57, 26.15], [-7.56, 3.91, 6.81], [-7.56, 0.11, 6.81], [-8.32, 6.03, 7.5], [-10.72, 2.01, 7.42], [-0.17, 0.1, 7.75], [-0.17, 3.92, 7.75], [-5.99, 6.03, 7.79], [-8.44, 2.01, 7.86], [-9.6, 4.41, 8.87], [-9.6, 7.64, 8.87], [-6.71, 3.62, 9.48], [-6.71, 0.39, 9.48], [-11.12, 6.03, 10.28], [-8.97, 2.01, 10.37], [-8.45, 0.02, 10.58], [-8.45, 4.01, 10.58], [-7.88, 6.03, 10.72], [-5.68, 2.01, 10.91], [-10.1, 4.46, 11.78], [-10.1, 7.6, 11.78], [-7.29, 3.58, 12.34], [-7.29, 0.44, 12.34], [-8.49, 6.03, 13.2], [-10.63, 2.01, 13.3], [0.0, 0.0, 13.51], [0.0, 4.02, 13.51], [-6.19, 6.03, 13.72], [-8.33, 2.01, 13.82], [-9.53, 4.46, 14.68], [-9.53, 7.6, 14.68], [-6.73, 3.58, 15.25], [-6.73, 0.44, 15.25], [-11.14, 6.03, 16.1], [-9.0, 2.01, 16.2], [-8.41, 0.0, 16.41], [-8.41, 4.02, 16.41], [-7.83, 6.03, 16.63], [-5.69, 2.01, 16.73], [-10.1, 4.46, 17.58], [-10.1, 7.6, 17.58], [-7.29, 3.58, 18.15], [-7.29, 0.44, 18.15], [-8.49, 6.03, 19.0], [-10.63, 2.01, 19.1], [0.0, 0.0, 19.32], [0.0, 4.02, 19.32], [-6.19, 6.03, 19.53], [-8.33, 2.01, 19.63], [-9.53, 4.46, 20.48], [-9.53, 7.6, 20.48], [-6.73, 3.62, 21.06], [-6.74, 0.42, 21.04], [-11.12, 6.04, 21.89], [-8.95, 2.02, 21.98], [-8.41, 8.03, 22.25], [-8.4, 4.02, 22.24], [-7.9, 6.03, 22.53], [-5.7, 2.02, 22.51], [-10.11, 4.4, 23.36], [-10.22, 7.76, 23.21], [-7.33, 3.55, 24.03], [-7.24, 0.53, 23.9], [-8.46, 5.85, 25.04], [-10.7, 1.99, 24.79], [-11.11, 7.99, 25.04], [-11.18, 4.04, 24.98], [-6.15, 6.08, 24.97], [-8.41, 1.87, 25.46], [-9.62, 3.88, 26.33], [-9.34, 7.76, 25.93], [-1.05, 0.18, 49.19], [-11.16, 2.04, 48.06], [-5.71, 2.3, 48.18], [-1.16, 4.19, 48.67], [-3.85, 2.07, 46.6], [-2.06, 0.17, 46.89], [-2.48, 4.1, 46.6], [-9.32, 2.22, 46.44], [-1.07, 4.16, 44.55], [-5.19, 2.2, 44.43], [-10.81, 2.2, 44.47], [-1.08, 0.23, 44.49], [-9.45, 2.21, 42.42], [-2.33, 4.2, 42.39], [-2.39, 0.17, 42.37], [-3.83, 2.16, 42.32], [-1.02, 0.15, 40.32], [-10.75, 2.19, 40.25], [-5.19, 2.18, 40.26], [-1.04, 4.22, 40.22], [-3.84, 2.21, 38.19], [-2.33, 0.18, 38.16], [-2.39, 4.19, 38.15], [-9.44, 2.16, 38.09], [-1.02, 4.17, 36.09], [-5.14, 2.19, 36.02], [-10.8, 2.18, 36.03], [-1.04, 0.2, 35.99], [-9.45, 2.21, 33.97], [-2.33, 4.2, 33.93], [-2.39, 0.17, 33.92], [-3.83, 2.16, 33.87], [-1.09, 0.13, 31.81], [-10.82, 2.14, 31.84], [-5.2, 2.13, 31.82], [-1.03, 4.24, 31.76], [-3.82, 2.24, 29.76], [-2.18, 0.21, 29.45], [-2.54, 4.33, 29.82], [-9.27, 2.31, 29.84], [-1.27, 4.48, 27.69], [-0.06, 6.69, 28.03], [-10.63, 2.92, 27.94], [-0.89, 0.92, 27.44], [-6.66, 4.2, 49.19], [-5.55, 6.06, 48.06], [-0.1, 6.32, 48.18], [-6.77, 0.18, 48.67], [-9.46, 6.09, 46.6], [-7.67, 4.19, 46.89], [-8.09, 0.08, 46.6], [-3.71, 6.24, 46.44], [-6.67, 0.14, 44.55], [-10.8, 6.22, 44.43], [-5.2, 6.22, 44.47], [-6.68, 4.25, 44.49], [-3.84, 6.23, 42.42], [-7.94, 0.18, 42.39], [-7.99, 4.19, 42.37], [-9.44, 6.18, 42.32], [-6.63, 4.17, 40.32], [-5.14, 6.21, 40.25], [-10.8, 6.2, 40.26], [-6.65, 0.2, 40.22], [-9.45, 6.23, 38.19], [-7.94, 4.2, 38.16], [-7.99, 0.17, 38.15], [-3.83, 6.18, 38.09], [-6.63, 0.15, 36.09], [-10.75, 6.21, 36.02], [-5.19, 6.2, 36.03], [-6.65, 4.22, 35.99], [-3.84, 6.23, 33.97], [-7.94, 0.18, 33.93], [-7.99, 4.19, 33.92], [-9.44, 6.18, 33.87], [-6.52, 4.22, 31.96], [-5.15, 6.35, 31.81], [-10.79, 6.24, 31.81], [-6.75, 0.24, 31.69], [-9.46, 6.21, 29.72], [-7.64, 4.34, 29.76], [-8.04, 0.18, 29.54], [-3.87, 6.37, 29.64], [-6.62, 0.32, 27.56], [-5.75, 2.58, 28.21], [-4.87, 6.1, 27.38], [-6.88, 4.61, 27.42]], "largest_force_eV_per_A": 0.016}, "run_times": ["structure search with the learned potential PET-MAD and D3 (228 atoms): 482 s on 16 vCPUs (AMD EPYC).", "r²SCAN+rVV10 potentials and edges of a bulk crystal in our DFT code, 2 runs (8 to 20 atoms): 6 to 7 s each on 16 vCPUs (AMD EPYC).", "HSE06 band edges of a bulk crystal in our DFT code (20 atoms): 122 s on 60 vCPUs (AMD EPYC).", "HSE06 band edges of a bulk crystal in our DFT code (8 atoms): 20 s on 16 vCPUs (AMD EPYC).", "r²SCAN+rVV10 relaxation of a slab in our DFT code, 3 runs (88 to 228 atoms): 97 to 1,305 s each on 16 vCPUs (AMD EPYC, Intel Xeon).", "r²SCAN+rVV10 single point of a slab in our DFT code, 3 runs (88 to 228 atoms): 42 to 604 s each on 16 vCPUs (AMD EPYC, Intel Xeon)."]}